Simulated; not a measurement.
{"series": "Wet etching by water, helped by H₂SO₄, with 3 further water molecules: Si(OH)₃ bound to SiH₃ through a bridge", "what_changes": "the bridge", "about": "These values are gathered from the members' own records, and the series may have further members that aren't given here. A pair of members is compared in the methods that have both. The methods disagree on it if two put it in opposite orders, each by more than any stated margin, and it's otherwise too close to tell if one is within that margin. Signs are counted likewise. A percentage is null where the mean size is within the margin. Agreement between methods doesn't show that they're right.", "quantities": [{"quantity": "the free-energy barrier at 25 °C, in kJ/mol, as the largest rise from the separate reactants, their complex or an intermediate", "methods_and_checks": ["Each cluster is a free molecule, whose name gives the bond that breaks after a dash, or as atoms 1 and 2 of its SMILES, and one step's rate isn't a film's etch rate. The functionals' values are def2-TZVPD single points by PySCF 2.15.1, in SMD water unless another continuum is named, on B3LYP-D4's structures, which a learned potential proposed, and with B3LYP-D4's vibrations. Any CCSD(T) is Psi4 1.11's DLPNO, with MP2's correction to the basis limit and ωB97M-V's solvation. The separate reactants are the cluster alone, and the etchant with its waters, each at 1 mol/L but for water, which is pure. Every method's barrier is along the path whose top is the lowest found by ωB97M-V, though it may start from a minimum beside that path, and every method's highest free energy is on that same path, which needn't be the lowest by the other methods. These calculations missed their check against measurements. ωB97M-V's barriers are 13 kJ/mol (17%) off on average for molecules in water, and order 49 of 53 clearly different pairs rightly, but its differences are about as far off as the measured ones are large. Against films' etch rates it's 27 kJ/mol (30%) off for Si, Ge and their compounds, and 44 (54%) too low for metals' oxides. It orders only 24 of 35 clear pairs of films rightly, and wrongly makes nitride faster than silica in dilute HF, and Ge slower than Si in H₂O₂.", "Water's own path also runs in such a bath, so a barrier above water's doesn't mean that this etchant slows the step.", "The etchant's parts start together, and the cost of bringing them together from a dilute bath is left out."], "members": [{"member": "Si(OH)₃–OSiH₃", "note": "Associative. Its zero leaves out the coming together of HSO₄⁻ and H₃O⁺ from a dilute bath, whose free energy is +13 kJ/mol by ωB97M-V at 1 mol/L, from three waters round each.", "ωB97M-V": 72.7, "PBE0-D3(BJ)": 75.0, "r²SCAN-D4": 70.0, "LC-ωPBE-D3(BJ)": 74.8, "ωB97M-V in C-PCM": 69.6}, {"member": "Si(OH)₃–NHSiH₃", "note": "Associative. Its zero leaves out the coming together of HSO₄⁻ and H₃O⁺ from a dilute bath, whose free energy is +13 kJ/mol by ωB97M-V at 1 mol/L, from three waters round each.", "ωB97M-V": 28.2, "PBE0-D3(BJ)": 27.2, "r²SCAN-D4": 20.5, "LC-ωPBE-D3(BJ)": 28.3, "ωB97M-V in C-PCM": 26.7}, {"member": "Si(OH)₃–N(SiH₃)₂", "note": "Associative. Its zero leaves out the coming together of HSO₄⁻ and H₃O⁺ from a dilute bath, whose free energy is +13 kJ/mol by ωB97M-V at 1 mol/L, from three waters round each.", "ωB97M-V": 48.3, "PBE0-D3(BJ)": 55.4, "r²SCAN-D4": 51.4, "LC-ωPBE-D3(BJ)": 51.7}]}, {"quantity": "the path's highest free energy above the separate reactants at 25 °C, in kJ/mol", "methods_and_checks": ["Each cluster is a free molecule, whose name gives the bond that breaks after a dash, or as atoms 1 and 2 of its SMILES, and one step's rate isn't a film's etch rate. The functionals' values are def2-TZVPD single points by PySCF 2.15.1, in SMD water unless another continuum is named, on B3LYP-D4's structures, which a learned potential proposed, and with B3LYP-D4's vibrations. Any CCSD(T) is Psi4 1.11's DLPNO, with MP2's correction to the basis limit and ωB97M-V's solvation. The separate reactants are the cluster alone, and the etchant with its waters, each at 1 mol/L but for water, which is pure. Every method's barrier is along the path whose top is the lowest found by ωB97M-V, though it may start from a minimum beside that path, and every method's highest free energy is on that same path, which needn't be the lowest by the other methods. These calculations missed their check against measurements. ωB97M-V's barriers are 13 kJ/mol (17%) off on average for molecules in water, and order 49 of 53 clearly different pairs rightly, but its differences are about as far off as the measured ones are large. Against films' etch rates it's 27 kJ/mol (30%) off for Si, Ge and their compounds, and 44 (54%) too low for metals' oxides. It orders only 24 of 35 clear pairs of films rightly, and wrongly makes nitride faster than silica in dilute HF, and Ge slower than Si in H₂O₂.", "Water's own path also runs in such a bath, so a barrier above water's doesn't mean that this etchant slows the step.", "The etchant's parts start together, and the cost of bringing them together from a dilute bath is left out."], "members": [{"member": "Si(OH)₃–OSiH₃", "ωB97M-V": 72.7, "PBE0-D3(BJ)": 75.0, "r²SCAN-D4": 70.0, "LC-ωPBE-D3(BJ)": 74.8, "ωB97M-V in C-PCM": 69.6}, {"member": "Si(OH)₃–NHSiH₃", "ωB97M-V": 28.2, "PBE0-D3(BJ)": 27.2, "r²SCAN-D4": 20.5, "LC-ωPBE-D3(BJ)": 28.3, "ωB97M-V in C-PCM": 22.2}, {"member": "Si(OH)₃–N(SiH₃)₂", "ωB97M-V": 48.3, "PBE0-D3(BJ)": 55.4, "r²SCAN-D4": 51.4, "LC-ωPBE-D3(BJ)": 51.7}]}]}